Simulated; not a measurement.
{"series": "Single impacts of H on Si(100)-(2×1), with one Cl on each dimer atom, along the normal, aimed at point 1 of an evenly scattered sequence", "what_changes": "the impact's energy", "about": "These values are gathered from the members' own records, and the series may have further members that aren't given here. A pair of members is compared in the methods that have both. The methods disagree on it if two put it in opposite orders, each by more than any stated margin, and it's otherwise too close to tell if one is within that margin. Signs are counted likewise. A percentage is null where the mean size is within the margin. Agreement between methods doesn't show that they're right.", "quantities": [{"quantity": "the share of its energy that the projectile takes away, in %", "methods_and_checks": ["Each value is from one trajectory of a neutral atom into a slab at rest, by Born–Oppenheimer dynamics in VASP in the functional that is named. It hasn't been checked against measurements. The periodic cells are small, which can change what leaves and the damage. Such cells were tested against much larger ones with Ar, on a learned potential. Where either cell lost an atom off its top, both lost as many in about 70%. The counts of broken bonds differed by 28% of their mean. Bonds are judged by distance."], "members": [{"member": "5 eV", "note": "In r²SCAN: The H is reflected, and keeps 4.11 eV (82.3% of its energy). Nothing else leaves within 101 fs. No bond is left broken or new.", "r²SCAN": 82.3}, {"member": "25 eV", "note": "In r²SCAN: The H is reflected, and keeps 19.76 eV (79.0% of its energy). Nothing else leaves within 92 fs. No bond is left broken or new. Its own record lists a doubt.", "r²SCAN": 79.0}]}, {"quantity": "the projectile's greatest depth beneath the host's highest atom, in Å", "methods_and_checks": ["Each value is from one trajectory of a neutral atom into a slab at rest, by Born–Oppenheimer dynamics in VASP in the functional that is named. It hasn't been checked against measurements."], "members": [{"member": "5 eV", "r²SCAN": 1.46}, {"member": "25 eV", "note": "Its own record lists a doubt.", "r²SCAN": 1.8}]}, {"quantity": "the greatest kinetic energy of any of the slab's atoms, in eV", "methods_and_checks": ["Each value is from one trajectory of a neutral atom into a slab at rest, by Born–Oppenheimer dynamics in VASP in the functional that is named. It hasn't been checked against measurements."], "members": [{"member": "5 eV", "r²SCAN": 0.71}, {"member": "25 eV", "note": "Its own record lists a doubt.", "r²SCAN": 3.2}]}, {"quantity": "the potential energy at the step with the greatest force on the projectile, in eV", "methods_and_checks": ["Single points in VASP on structures from one r²SCAN trajectory for each member, counted from the slab at rest and the projectile far away. All the methods share those structures, and what an impact leaves is partly chance, so their agreement doesn't make a jump between members a trend. No such energy has been checked against a measurement."], "members": [{"member": "5 eV", "r²SCAN": 4.77, "r²SCAN+rVV10": 4.75, "PBEsol": 4.59, "RPBE": 4.94}, {"member": "25 eV", "note": "Its own record lists a doubt.", "r²SCAN": 23.08, "r²SCAN+rVV10": 23.06, "PBEsol": 22.91, "RPBE": 23.28}], "agreement": {"margin": 0.2, "all methods": {"on_each_member's_sign": {"agree": 2, "disagree": 0}, "on_each_pair's_order": {"agree": 1, "disagree": 0}}, "r²SCAN+rVV10 against r²SCAN": {"on_each_member's_sign": {"agree": 2, "disagree": 0}, "on_each_pair's_order": {"agree": 1, "disagree": 0}, "mean_difference": -0.02, "mean_absolute_difference_as_percent_of_the_mean_size": 0.1, "mean_absolute_difference_in_changes_between_members_as_percent_of_their_mean_size": 0.0}, "PBEsol against r²SCAN": {"on_each_member's_sign": {"agree": 2, "disagree": 0}, "on_each_pair's_order": {"agree": 1, "disagree": 0}, "mean_difference": -0.175, "mean_absolute_difference_as_percent_of_the_mean_size": 1.3, "mean_absolute_difference_in_changes_between_members_as_percent_of_their_mean_size": 0.1}, "RPBE against r²SCAN": {"on_each_member's_sign": {"agree": 2, "disagree": 0}, "on_each_pair's_order": {"agree": 1, "disagree": 0}, "mean_difference": 0.185, "mean_absolute_difference_as_percent_of_the_mean_size": 1.3, "mean_absolute_difference_in_changes_between_members_as_percent_of_their_mean_size": 0.2}}}]}